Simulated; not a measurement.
{"formula": "GeP7", "space_group": "P2_1/c", "property": "orbital make-up of the electronic states", "method": {"name": "r²SCAN, with Löwdin's projections of the states", "program": "our DFT code", "known_error": "In our tests on 61 crystals, our DFT code and VASP agreed within 0.05 eV on a centre and 1 point on a share nine times in ten, but another choice of orbitals often changes a share by 10 to 60% of itself, and typically moves a centre by 0.1 eV, or by 0.3 for an early metal's d and 0.7 for a metal's p."}, "notes": ["Our DFT code projects the states on free atoms' orbitals, made orthogonal by Löwdin's method, and our own script averages over energy, so counts and shares are approximate.", "A shell's centre is the mean energy of the middle 80% of its filled states, over all its element's atoms, and its marks are the means around their 10% and 90% points. Its count includes its share of the bonds, so a formally empty shell has one too.", "Energies are from the valence-band top, and states are counted down to −17 eV. A shell may have gaps between its marks, so its centre is a mean and needn't be a level. Weight in a distant band can pull a mark far out, and the centre too.", "The shares of the highest filled and the lowest empty state are means over any states that are degenerate with them. Those within 0.3 eV can differ, since a flatter band nearby can outweigh that state.", "The rest of the states lies in shells that aren't named, such as most elements' outer s, or in no orbital, as between the atoms."], "values": {"filled_shells": {"Ge 4s": {"electrons_per_atom": 1.8, "centre_eV": -7.27, "lower_mark_eV": -11.1, "upper_mark_eV": -1.7}, "Ge 4p": {"electrons_per_atom": 2.2, "centre_eV": -3.41, "lower_mark_eV": -9.9, "upper_mark_eV": -1.1}, "P 3p": {"electrons_per_atom": 3.3, "centre_eV": -4.55, "lower_mark_eV": -10.7, "upper_mark_eV": -1.4}}, "shares_within_0.3_eV_of_the_valence_band_top_percent": {"P 3p": 62, "Ge 4p": 15, "Ge 4s": 8, "the rest": 16}, "shares_within_0.3_eV_of_the_conduction_band_bottom_percent": {"P 3p": 61, "Ge 4p": 16, "Ge 4s": 1, "the rest": 23}, "shares_of_the_highest_filled_state_percent": {"P 3p": 59, "Ge 4p": 17, "Ge 4s": 7, "the rest": 16}, "shares_of_the_lowest_empty_state_percent": {"P 3p": 62, "Ge 4p": 14, "the rest": 23}}, "structure": {"cell": {"a": 9.705, "b": 6.571, "c": 12.711, "beta": 121.2}, "sites": [["Ge", "4e", 0.151, 0.0618, 0.3932], ["P", "4e", 0.0437, 0.0733, 0.8192], ["P", "4e", 0.0539, 0.0949, 0.0839], ["P", "4e", 0.2722, 0.597, 0.4083], ["P", "4e", 0.2871, 0.564, 0.6868], ["P", "4e", 0.3618, 0.0652, 0.803], ["P", "4e", 0.3832, 0.1098, 0.3606], ["P", "4e", 0.3968, 0.0801, 0.0886]], "relaxed_in": "r²SCAN", "starting_structure": "a guess, made by putting other elements into another crystal's structure, and relaxing or resizing it with learned potentials"}, "ground_state": {"method": "r²SCAN", "program": "our DFT code", "energy_above_hull_meV_per_atom": 79, "magnetic_order": "none"}, "notes_on_the_results": {"notes": ["The remaining notes are on the crystal's structure and ground state.", "At its size, the gap in r²SCAN is typically 20 to 40% too narrow, by our tests, and can be under half the real one."]}, "run_times": {"this_property": ["Our DFT code, r²SCAN single point with density of states (32 atoms, 60 k-points, 270-point k-mesh for the density of states): 85 s on 16 vCPUs (AMD EPYC)."]}}